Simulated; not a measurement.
{"series": "Adsorption of aniline on bare HfO₂, beyond DFT", "what_changes": "its form and face", "about": "These values are gathered from the members' own records, and the series may have further members that aren't given here. A pair of members is compared in the methods that have both. The methods disagree on it if two put it in opposite orders, each by more than any stated margin, and it's otherwise too close to tell if one is within that margin. Signs are counted likewise. A percentage is null where the mean size is within the margin. Agreement between methods doesn't show that they're right.", "quantities": [{"quantity": "adsorption energy, in eV", "methods_and_checks": ["Plane-wave PAW DFT, with one adsorbate in a periodic slab's cell. A learned potential proposed the poses, r²SCAN+rVV10 relaxed the best, and the other functionals took its lowest structure, which they relaxed again on metals and left as it was elsewhere, so another form may be lower in them. Each value is for the lowest structure found in which the adsorbate stays whole, counted from the clean slab and the free adsorbate, and is negative for binding. A member that reacted in every start, or in effect in its lowest structure, is missing. Reactions weren't searched for and no barrier was calculated, so a member with no remark on a lower product may be only metastable too. Members can also differ in their cell, as each one's coverage shows, and unlike surfaces in their slab's thickness and in how fully they're ended. The methods beyond DFT are single points on r²SCAN+rVV10's structures. The RPA takes the whole slab and PBEsol's orbitals, and rSE adds renormalised single excitations. A CCSD(T)-corrected value is RPA+rSE's on the slab, or failing that r²SCAN+rVV10's, plus CCSD(T)'s difference from it on a capped cluster."], "members": [{"member": "bare monoclinic HfO₂(-111)", "note": "0.8 per nm²; N bonded to the surface's Hf at 2.44 Å, hydrogen-bonded; in RPA+rSE its class is unchecked against measurements", "RPA+rSE": -1.84, "RPA": -1.64, "r²SCAN+rVV10": -1.79, "rev-vdW-DF2": -1.52, "RPBE-D3": -1.53, "HSE06-D3": -1.9, "ωB97M-V": -1.96}, {"member": "bare monoclinic HfO₂(001)", "note": "0.9 per nm²; N bonded to the surface's Hf at 2.37 Å, hydrogen-bonded; counted from a metastable form of the clean slab; in RPA+rSE its class is unchecked against measurements", "RPA+rSE": -1.69, "RPA": -1.56, "r²SCAN+rVV10": -1.66, "rev-vdW-DF2": -1.43, "RPBE-D3": -1.34, "HSE06-D3": -1.73, "ωB97M-V": -1.75}], "agreement": {"margin": 0.05, "all methods": {"on_each_member's_sign": {"agree": 2, "disagree": 0}, "on_each_pair's_order": {"agree": 1, "disagree": 0}}, "RPA against RPA+rSE": {"on_each_member's_sign": {"agree": 2, "disagree": 0}, "on_each_pair's_order": {"agree": 1, "disagree": 0}, "mean_difference": 0.165, "mean_absolute_difference_as_percent_of_the_mean_size": 9.3, "mean_absolute_difference_in_changes_between_members_as_percent_of_their_mean_size": 46.7}, "r²SCAN+rVV10 against RPA+rSE": {"on_each_member's_sign": {"agree": 2, "disagree": 0}, "on_each_pair's_order": {"agree": 1, "disagree": 0}, "mean_difference": 0.04, "mean_absolute_difference_as_percent_of_the_mean_size": 2.3, "mean_absolute_difference_in_changes_between_members_as_percent_of_their_mean_size": 13.3}, "rev-vdW-DF2 against RPA+rSE": {"on_each_member's_sign": {"agree": 2, "disagree": 0}, "on_each_pair's_order": {"agree": 1, "disagree": 0}, "mean_difference": 0.29, "mean_absolute_difference_as_percent_of_the_mean_size": 16.4, "mean_absolute_difference_in_changes_between_members_as_percent_of_their_mean_size": 40.0}, "RPBE-D3 against RPA+rSE": {"on_each_member's_sign": {"agree": 2, "disagree": 0}, "on_each_pair's_order": {"agree": 1, "disagree": 0}, "mean_difference": 0.33, "mean_absolute_difference_as_percent_of_the_mean_size": 18.7, "mean_absolute_difference_in_changes_between_members_as_percent_of_their_mean_size": 26.7}, "HSE06-D3 against RPA+rSE": {"on_each_member's_sign": {"agree": 2, "disagree": 0}, "on_each_pair's_order": {"agree": 1, "disagree": 0}, "mean_difference": -0.05, "mean_absolute_difference_as_percent_of_the_mean_size": 2.8, "mean_absolute_difference_in_changes_between_members_as_percent_of_their_mean_size": 13.3}, "ωB97M-V against RPA+rSE": {"on_each_member's_sign": {"agree": 2, "disagree": 0}, "on_each_pair's_order": {"agree": 1, "disagree": 0}, "mean_difference": -0.09, "mean_absolute_difference_as_percent_of_the_mean_size": 5.1, "mean_absolute_difference_in_changes_between_members_as_percent_of_their_mean_size": 40.0}}}]}